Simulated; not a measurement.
{"formula": "LiPa8S17", "space_group": "C2/m", "property": "plasma frequency and Fermi velocity", "method": {"name": "r²SCAN", "program": "The DFT code and BoltzTraP2 26.3.1", "known_error": "In our tests on 28 metals, its plasma frequencies missed the measured ones by 13% in the median and were mostly too high, most of all in the magnets Fe and FeSn, at 1.7 and 2.6 times the measured."}, "notes": ["BoltzTraP2 interpolated the bands from 846 irreducible k-points. The sums over the Fermi surface are at 300 K, without spin–orbit coupling. The plasma frequency is Drude's, unscreened. All electrons are taken to have one mean free path λ, which isn't calculated. Correlations that make electrons heavier are left out.", "In reality an actinide's 5f bands are much changed by spin–orbit coupling and by correlation, which are left out, so these figures are only a rough guide wherever those bands reach the Fermi level.", "These are the figures of the magnetic order that is given, and can change much with that order.", "The remaining notes are on the crystal's structure and ground state.", "Few compounds of Pa have been made, so a missing competing phase is likelier than usual.", "A partly filled 5f shell has several states in r²SCAN, and a calculation can end in one that is up to 0.1 eV per atom above the lowest, with another gap and another ranking of the magnetic orders.", "r²SCAN puts the filled 5f levels of protactinium too high and the empty ones too low, which can close a gap, and then makes its magnetic order unreliable.", "r²SCAN can give a metal moments that are too large, or that the real one lacks, and can choose the wrong order."], "caution": "The crystal's structure or ground state is in some doubt; see the notes after the results.", "values": {"plasma_frequency_eV": 0.41, "rms_fermi_velocity_1e5_m_per_s": 0.66, "resistivity_times_mean_free_path_1e-16_ohm_m2": 215, "lowest_plasma_frequency_eV": 0.27, "highest_plasma_frequency_eV": 0.49, "resistivity_times_mean_free_path_along_best_axis_1e-16_ohm_m2": 153, "resistivity_times_mean_free_path_along_worst_axis_1e-16_ohm_m2": 411, "spin_polarisation_of_current_percent": 100}, "structure": {"cell": {"a": 13.464, "b": 8.41, "c": 10.502, "beta": 101.72}, "sites": [["Li", "2a", 0, 0, 0], ["Pa", "4i", 0.2023, 0, 0.4566], ["Pa", "4i", 0.313, 0, 0.9808], ["Pa", "8j", 0.0591, 0.2408, 0.7051], ["S", "2c", 0, 0, 0.5], ["S", "4i", 0.0603, 0, 0.2301], ["S", "4i", 0.2132, 0, 0.7208], ["S", "4i", 0.3036, 0, 0.2478], ["S", "4i", 0.4802, 0, 0.8318], ["S", "8j", 0.1271, 0.3046, 0.4679], ["S", "8j", 0.1355, 0.194, 0.9644]], "relaxed_in": "r²SCAN", "starting_structure": "a guess, made by putting other elements into another crystal's structure, and relaxing or resizing it with learned potentials"}, "ground_state": {"method": "r²SCAN", "program": "dft", "energy_above_hull_meV_per_atom": 0, "magnetic_order": "ferromagnetic"}, "notes_on_the_results": {"notes": ["The plasma frequency is 0.49 eV at 23° from [101], 0.44 along b and 0.27 at 8° from [10−1], with a root mean square of 0.41.", "The resistivity times λ is 153 × 10⁻¹⁶ Ω m² at 21° from the normal to the ab plane, 201 along b and 411 at 12° from [10−1], with a harmonic mean of 215.", "The mean plasma frequency is 0.41 eV for the majority spin and 0.00 eV for the minority spin, which add in squares. In these sums the two spins have 0.33 and 0.00 states per eV and atom. With one relaxation time, the current's spin polarisation is 100%, in favour of the majority spin.", "The remaining notes are on the crystal's structure and ground state.", "The ground state's moments on protactinium are the spins alone, without the orbital moments that spin–orbit coupling brings. The real moments on protactinium, and their order, may be quite different, or they may vanish.", "Spin–orbit coupling takes the ground state's density of states at the Fermi level from 0.42 to 0.69 per eV per atom. So large a change may come from a sharp peak, and is then unreliable."]}, "run_times": {"this_property": ["r²SCAN single point with band energies, 9 runs (26 atoms, 196 k-points, spin-polarised): from 94 s (bands at 282 k-points) to 5.4 min (bands at 320 k-points) on 16 vCPUs, summing to 37 min.", "BoltzTraP2, band interpolation and Boltzmann transport, 4 runs (26 atoms, 21 bands): from 3 s (43 irreducible k-points) to 8 s (846 irreducible k-points) on 4 vCPUs (AMD EPYC), summing to 19 s.", "Together these used 9.8 vCPU-hours."]}}